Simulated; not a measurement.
{"material": "C2/c CaGa₄O₇(100) on P4₂/mnm FeF₂(101)", "family": "junctions of semiconductors and insulators", "design": {"substrate": "FeF2", "film": "CaGa4O7", "fit": 1}, "method": "One abrupt interface between two stoichiometric slabs in vacuum, at 0 K, with the film strained to the substrate. Indices are on the axes of each space group's standard setting. Each crystal was relaxed beforehand in r²SCAN+rVV10 in VASP. The learned potential PET-MAD ranked its faces and endings, and with D3 chose the arrangement, and but for magnetic metals and some other magnets set the film's thinning and inner displacements and each slab's far face, which DFT holds as they are. r²SCAN+rVV10 in our DFT code (PAW, 480 eV, dipole correction) relaxed up to 6 Å on each side of the interface, and the same atoms of each slab alone, for up to three pairs of endings. The values are those of the pair with the highest work of separation less the cost of its two cuts, which is the potential's less what the bare slabs gain in DFT. Band edges are those of the unstrained bulk crystals in HSE06, plus any spin–orbit shift from r²SCAN in VASP, lined up by the atoms' potentials in each slab's middle, and followed to the interface along any field there.", "check_against_measurements": {"summary": "The valence offsets were compared with published measurements on 103 pairs, whatever face was measured, and the conduction offsets on 40, many of them derived from measured gaps. They were 0.91 and 0.93 eV off (root mean square). Half of the valence offsets were within 0.38 eV, but 19 missed by over 1 eV, and the worst by 3.9 eV. Sorted afterwards, those with a face that is said to be made neutral by a partly filled plane, or with a warning of a field, did no better than predicting no change, and those with a gap of over 6 eV were about 1.2 eV off. The work and the dipole are unchecked. About a fifth of the library was added after this comparison: most of its magnets, ordered alloys and semimetals, every crystal of over 24 atoms, and those with Pr, Nd or a noble gas.", "properties": {"valence offset": {"bar": "missed, with a mean error in a change of 0.92 eV, against a bar of 0.35 and 1.76 for predicting no change", "least_change_taken_as_resolved": "0.95 eV"}, "conduction offset": {"bar": "missed, with a mean error in a change of 0.70 eV, against a bar of 0.35 and 1.42 for predicting no change", "least_change_taken_as_resolved": "0.95 eV"}}}, "warnings": ["HSE06 can miss a magnet's gap by over 1 eV. It makes those of iron(III)'s and chromium(III)'s oxides too wide, and those of manganese(II)'s compounds too narrow.", "Nothing tests how far the two crystals would react in time, or whether this interface could be grown. Other faces, endings or oxygen contents can give very different values."], "caution": "Some of these results are doubtful; see the notes after them.", "substrate": {"formula": "FeF2", "space_group": "P4_2/mnm", "lattice_lengths_A": [4.618, 4.618, 3.331], "face": "(101)", "cells_in_the_ending": 1, "outer_planes_before_relaxing": "F₂, Fe₂ at 0.8 Å, F₂ at 1.6 Å, F₂ at 2.7 Å", "on_the_relaxed_bare_face": "each element's outermost atom lies at a depth of 0.0 Å for F and 0.8 Å for Fe", "space_group_note": "The group is that without the spins. The cell was relaxed in a magnetic order of lower symmetry.", "hse06_gap_eV": 3.71, "r2scan_rvv10_gap_without_spin_orbit_coupling_eV": 1.29, "spin_orbit_coupling_included": false, "bare_ionisation_energy_eV": 5.98, "bare_electron_affinity_eV": 2.27}, "film": {"formula": "CaGa4O7", "space_group": "C2/c", "lattice_lengths_A": [13.099, 9.117, 5.619], "face": "(100)", "cells_in_the_ending": 1, "outer_planes_before_relaxing": "O₂, Ga₂ at 0.4 Å, Ga₂O₄ at 1.0 Å, Ca₂O₂ at 2.4 Å", "on_the_relaxed_bare_face": "each element's outermost atom lies at a depth of 0.0 Å for O, 0.7 Å for Ga and 2.3 Å for Ca", "note": "The lattice lengths are the unstrained crystal's, and the bare levels the strained film's.", "hse06_gap_eV": 4.48, "r2scan_rvv10_gap_without_spin_orbit_coupling_eV": 3.27, "spin_orbit_coupling_included": true, "bare_ionisation_energy_eV": 8.39, "bare_electron_affinity_eV": 3.91}, "fit": "1 cell of CaGa₄O₇(100) on 2 of FeF₂(101), with [001] along [10-1], in 52.6 Å² and 180 atoms; the film is strained by +1.3% and +1.3% in the plane and −1.1% along its normal", "values": {"valence_offset_eV": -2.32, "conduction_offset_eV": -1.54, "work_of_separation_J_per_m2": 1.45, "shortest_distance_across_A": 1.91, "interface_dipole_eV": 0.1, "alignment": "staggered (type II), with the lower conduction edge in CaGa₄O₇ and the higher valence edge in FeF₂"}, "standard_errors": {"valence_offset_eV": 0.06, "conduction_offset_eV": 0.06, "interface_dipole_eV": 0.06}, "definitions": {"valence_offset_eV": "The film's valence edge less the substrate's.", "conduction_offset_eV": "The film's conduction edge less the substrate's.", "work_of_separation_J_per_m2": "The energy to part the interface into two relaxed slabs, with the film still strained.", "shortest_distance_across_A": "The shortest distance between an atom of the substrate and one of the film.", "interface_dipole_eV": "How far joining raises the film's levels against the substrate's, from where a common vacuum level puts them.", "standard_errors": "Rough allowances for tied endings, a field in a slab, charge in r²SCAN's bands or a semimetal's gap on the k-mesh. They aren't statistical, and leave out the method's own error."}, "search": ["the learned potential PET-MAD, with D3's dispersion, relaxed 48 placings of 3 pairs of endings, and has a work of separation of 1.58 J/m² for this one", "FeF₂ ends, before relaxing and in one cell of its face, in F₂, Fe₂ at 0.8 Å, F₂ at 1.6 Å, F₂ at 2.7 Å", "CaGa₄O₇ ends, before relaxing and in one cell of its face, in O₂, Ga₂ at 0.4 Å, Ga₂O₄ at 1.0 Å, Ca₂O₂ at 2.4 Å", "the potential has no spin, and was given Zn in place of Fe"], "other_endings": ["in the same DFT with CaGa₄O₇ ending in Ca₂O₂, Ga₂O₄ at 1.5 Å, Ga₂ at 2.0 Å, O₂ at 2.4 Å, which ranks 0.13 J/m² behind: valence offset −2.29 eV, conduction offset −1.52 eV, dipole −1.62 eV and work of separation 1.32 J/m², with a bare ionisation energy of 6.65 eV for CaGa₄O₇ and O–Fe nearest across (its joined cell's furthest atom, of Ca, moved 0.92 Å; less sure, for a field in a slab)", "in the same DFT with CaGa₄O₇ ending in CaO, Ga₂O₄ at 1.5 Å, Ga₂ at 2.0 Å, O₂ at 2.4 Å (the cut goes through a plane of Ca₂O₂, and leaves it partly filled, with CaO), which ranks 0.19 J/m² behind: valence offset −1.99 eV, conduction offset −1.21 eV, dipole −0.43 eV and work of separation 1.08 J/m², with a bare ionisation energy of 7.54 eV for CaGa₄O₇ and O–Fe nearest across (its joined cell's furthest atom, of F, moved 1.47 Å; less sure, for a rearranged joined cell and the start of a reaction or of mixing)"], "bonding": "shortest distance across 1.91 Å (Ga–F, the film's atom first); contacts within 1.17 times their covalent radii and 0.7 Å of both atoms' shortest: Ga–F 3.8 per nm² at 1.91 Å, O–Fe 3.8 per nm² at 1.94 Å", "magnetism": ["bulk FeF₂ is antiferromagnetic, with 3.7 µB on Fe, which came lowest from 7 collinear starts in VASP's r²SCAN before it was relaxed; longer and non-collinear orders weren't tried, and the real crystal's may differ", "in our DFT code's spheres, which differ from VASP's, its magnetic atoms nearest the interface have 3.2 to 3.3 µB on Fe, against 3.3 µB on Fe at the bare face; inside the slab they have 3.4 µB on Fe", "FeF₂'s cells are counted as magnetic ones, and its slab's moments needn't cancel", "with spins started as in the bulk, the joined cell has 0.0 µB, and its parts 0.0"], "moments_of_the_structures_atoms_bohr_magnetons": [0.01, -0.01, 3.32, -3.32, -0.01, 0.01, -0.03, 0.03, 3.39, -3.39, -0.02, 0.02, -0.01, 0.01, 3.38, -3.38, -0.0, 0.0, -0.0, 0.0, 3.38, -3.38, -0.0, 0.0, -0.0, 0.0, 3.38, -3.38, -0.0, 0.0, -0.0, 0.0, 3.38, -3.38, -0.0, 0.0, -0.0, 0.0, 3.38, -3.38, -0.0, 0.01, -0.01, 0.01, 3.38, -3.38, -0.01, 0.02, -0.02, 0.02, 3.34, -3.33, 0.05, 0.02, 0.01, -0.01, 3.32, -3.32, -0.01, 0.01, -0.03, 0.03, 3.39, -3.39, -0.02, 0.02, -0.01, 0.01, 3.38, -3.38, -0.0, 0.0, -0.0, 0.0, 3.38, -3.38, -0.0, 0.0, -0.0, 0.0, 3.38, -3.38, -0.0, 0.0, -0.0, 0.0, 3.38, -3.38, -0.0, 0.0, -0.0, 0.0, 3.38, -3.38, -0.01, 0.0, -0.01, 0.01, 3.39, -3.39, -0.02, 0.01, -0.01, 0.01, 3.25, -3.25, -0.02, -0.05, 0.0, -0.0, -0.0, 0.0, 0.0, -0.0, -0.0, 0.0, 0.0, 0.0, -0.0, 0.0, -0.0, 0.0, -0.0, 0.0, -0.0, -0.0, -0.0, 0.0, -0.0, -0.0, 0.0, -0.0, 0.0, -0.0, 0.0, -0.0, 0.0, -0.0, -0.0, 0.0, -0.0, 0.0, -0.0, 0.0, -0.0, 0.0, -0.0, 0.0, -0.0, 0.0, 0.0, -0.0, -0.0, 0.0, 0.0, -0.0, -0.0, 0.0, 0.0, -0.0, 0.0, -0.0, 0.0, -0.0, 0.0, -0.0, 0.0, -0.0, -0.0, 0.0, 0.0, -0.0, 0.0, -0.0, -0.0, 0.0, 0.0, -0.0, 0.06, -0.06], "structure": {"cell_A": [[0.0, 5.694, 0.0], [-9.237, 0.0, 0.0], [0.0, 0.0, 56.0]], "symbols": "F F Fe Fe F F F F Fe Fe F F F F Fe Fe F F F F Fe Fe F F F F Fe Fe F F F F Fe Fe F F F F Fe Fe F F F F Fe Fe F F F F Fe Fe F F F F Fe Fe F F F F Fe Fe F F F F Fe Fe F F F F Fe Fe F F F F Fe Fe F F F F Fe Fe F F F F Fe Fe F F F F Fe Fe F F F F Fe Fe F F O O Ga Ga Ga Ga O O O O Ca Ca O O O O O O Ga Ga Ga Ga O O O O Ga Ga Ga Ga O O O O Ca Ca O O O O O O Ga Ga Ga Ga O O O O Ga Ga Ga Ga O O O O Ca Ca O O O O O O Ga Ga Ga Ga O O", "substrate_atoms": 108, "positions_from_the_learned_potential_A": [[-3.26, 2.62, 7.35], [-3.68, 5.47, 7.35], [-4.47, 3.9, 8.15], [-2.46, 1.06, 8.15], [-1.38, 5.05, 8.83], [-0.93, 2.2, 8.83], [-3.22, 0.87, 9.99], [-3.7, 3.71, 9.99], [-4.66, 2.07, 10.7], [-2.27, 4.92, 10.69], [-1.4, 3.28, 11.5], [-0.91, 0.43, 11.5], [-3.23, 4.87, 12.51], [-3.7, 2.02, 12.51], [-4.62, 0.3, 13.32], [-2.31, 3.15, 13.32], [-1.39, 1.43, 14.14], [-0.92, 4.28, 14.14], [-3.23, 2.92, 15.21], [-3.7, 0.07, 15.21], [-4.62, 4.05, 16.02], [-2.31, 1.2, 16.02], [-1.39, 5.18, 16.84], [-0.92, 2.33, 16.84], [-3.23, 0.97, 17.91], [-3.7, 3.82, 17.91], [-4.62, 2.1, 18.73], [-2.31, 4.95, 18.73], [-1.39, 3.23, 19.54], [-0.92, 0.38, 19.54], [-3.23, 4.72, 20.61], [-3.7, 1.87, 20.61], [-4.62, 0.15, 21.43], [-2.31, 3.0, 21.43], [-1.39, 1.28, 22.24], [-0.92, 4.13, 22.24], [-3.23, 2.77, 23.31], [-3.7, 5.61, 23.31], [-4.62, 3.9, 24.13], [-2.31, 1.05, 24.13], [-1.39, 5.02, 24.94], [-0.92, 2.18, 24.94], [-3.23, 0.86, 25.98], [-3.7, 3.7, 25.98], [-4.6, 2.04, 26.78], [-2.33, 4.89, 26.78], [-1.42, 3.28, 27.68], [-0.92, 0.47, 27.41], [-3.09, 4.86, 28.7], [-3.83, 2.0, 28.7], [-4.58, 0.22, 29.54], [-2.34, 3.07, 29.53], [-1.22, 1.55, 30.12], [-0.28, 4.47, 30.27], [-7.87, 2.62, 7.35], [-8.3, 5.47, 7.35], [-9.09, 3.9, 8.15], [-7.08, 1.06, 8.15], [-6.0, 5.05, 8.83], [-5.55, 2.2, 8.83], [-7.84, 0.87, 9.99], [-8.32, 3.71, 9.99], [-0.04, 2.07, 10.7], [-6.89, 4.92, 10.69], [-6.02, 3.28, 11.5], [-5.53, 0.43, 11.5], [-7.85, 4.87, 12.51], [-8.32, 2.02, 12.51], [-0.0, 0.3, 13.32], [-6.93, 3.15, 13.32], [-6.01, 1.43, 14.14], [-5.54, 4.28, 14.14], [-7.85, 2.92, 15.21], [-8.32, 0.07, 15.21], [-0.0, 4.05, 16.02], [-6.93, 1.2, 16.02], [-6.01, 5.18, 16.84], [-5.54, 2.33, 16.84], [-7.85, 0.97, 17.91], [-8.32, 3.82, 17.91], [-0.0, 2.1, 18.73], [-6.93, 4.95, 18.73], [-6.01, 3.23, 19.54], [-5.54, 0.38, 19.54], [-7.85, 4.72, 20.61], [-8.32, 1.87, 20.61], [-0.0, 0.15, 21.43], [-6.93, 3.0, 21.43], [-6.01, 1.28, 22.24], [-5.54, 4.13, 22.24], [-7.85, 2.77, 23.31], [-8.32, 5.61, 23.31], [-0.0, 3.9, 24.13], [-6.93, 1.05, 24.13], [-6.01, 5.02, 24.94], [-5.54, 2.18, 24.94], [-7.81, 0.97, 25.96], [-8.35, 3.82, 25.96], [-0.03, 2.18, 26.7], [-6.9, 5.03, 26.7], [-6.0, 3.32, 27.42], [-5.5, 0.43, 27.68], [-7.83, 4.97, 28.47], [-8.33, 2.12, 28.47], [-0.03, 0.43, 29.16], [-6.9, 3.28, 29.16], [-6.62, 1.63, 30.27], [-5.71, 4.4, 30.12], [-2.73, 2.41, 48.63], [-4.12, 5.25, 48.65], [-8.93, 0.98, 47.91], [-7.17, 3.83, 47.91], [-2.97, 0.76, 47.97], [-3.9, 3.6, 47.97], [-8.64, 2.76, 47.82], [-7.45, 5.6, 47.81], [-1.19, 0.09, 47.74], [-5.67, 2.93, 47.73], [-5.93, 1.09, 46.32], [-0.94, 3.93, 46.34], [-3.72, 0.86, 46.23], [-3.15, 3.71, 46.22], [-5.79, 4.93, 44.94], [-1.08, 2.08, 44.96], [-7.44, 2.37, 44.97], [-8.67, 5.21, 44.98], [-4.03, 4.46, 44.83], [-2.84, 1.61, 44.84], [-7.31, 4.11, 44.35], [-8.81, 1.25, 44.36], [-3.99, 2.76, 43.91], [-2.89, 5.61, 43.9], [-7.52, 4.05, 42.48], [-8.62, 1.2, 42.49], [-4.23, 2.65, 42.04], [-2.67, 5.51, 42.04], [-7.48, 2.38, 41.59], [-8.67, 5.24, 41.58], [-4.04, 4.39, 41.47], [-2.85, 1.56, 41.47], [-5.76, 1.82, 41.48], [-1.15, 4.67, 41.46], [-1.52, 2.84, 40.06], [-5.37, 5.68, 40.07], [-8.4, 2.82, 40.06], [-7.74, 0.01, 40.07], [-1.13, 1.0, 38.64], [-5.75, 3.85, 38.66], [-2.86, 4.13, 38.65], [-4.04, 1.27, 38.66], [-8.65, 0.44, 38.53], [-7.46, 3.28, 38.54], [-2.66, 0.17, 38.08], [-4.22, 3.01, 38.09], [-8.61, 4.46, 37.65], [-7.51, 1.63, 37.64], [-2.89, 0.06, 36.22], [-4.01, 2.91, 36.23], [-8.86, 4.35, 35.79], [-7.27, 1.51, 35.78], [-2.86, 4.09, 35.3], [-4.04, 1.24, 35.3], [-8.64, 0.4, 35.24], [-7.49, 3.24, 35.23], [-1.15, 3.49, 35.28], [-5.75, 0.65, 35.28], [-6.1, 4.5, 33.88], [-0.8, 1.65, 33.88], [-3.82, 4.65, 33.84], [-3.08, 1.81, 33.84], [-5.71, 2.53, 32.75], [-1.2, 5.38, 32.75], [-7.53, 5.63, 32.39], [-8.62, 2.78, 32.38], [-3.98, 2.17, 32.26], [-2.92, 5.02, 32.26], [-7.16, 1.7, 32.08], [-8.98, 4.54, 32.08], [-3.91, 0.57, 31.33], [-3.01, 3.42, 31.33]], "relaxed_positions_A": [[-3.26, 2.62, 7.35], [-3.68, 5.47, 7.35], [-4.47, 3.9, 8.15], [-2.46, 1.06, 8.15], [-1.38, 5.05, 8.83], [-0.93, 2.2, 8.83], [-3.22, 0.87, 9.99], [-3.7, 3.71, 9.99], [-4.66, 2.07, 10.7], [-2.27, 4.92, 10.69], [-1.4, 3.28, 11.5], [-0.91, 0.43, 11.5], [-3.23, 4.87, 12.51], [-3.7, 2.02, 12.51], [-4.62, 0.3, 13.32], [-2.31, 3.15, 13.32], [-1.39, 1.43, 14.14], [-0.92, 4.28, 14.14], [-3.23, 2.92, 15.21], [-3.7, 0.07, 15.21], [-4.62, 4.05, 16.02], [-2.31, 1.2, 16.02], [-1.39, 5.18, 16.84], [-0.92, 2.33, 16.84], [-3.23, 0.97, 17.91], [-3.7, 3.82, 17.91], [-4.62, 2.1, 18.73], [-2.31, 4.95, 18.73], [-1.39, 3.23, 19.54], [-0.92, 0.38, 19.54], [-3.23, 4.72, 20.61], [-3.7, 1.87, 20.61], [-4.62, 0.15, 21.43], [-2.31, 3.0, 21.43], [-1.39, 1.28, 22.24], [-0.92, 4.13, 22.24], [-3.23, 2.77, 23.31], [-3.7, 5.61, 23.31], [-4.62, 3.9, 24.13], [-2.31, 1.05, 24.13], [-1.39, 5.02, 24.94], [-0.92, 2.18, 24.94], [-3.26, 0.88, 26.0], [-3.67, 3.72, 26.0], [-4.59, 2.05, 26.86], [-2.34, 4.89, 26.86], [-1.39, 3.23, 27.77], [-0.91, 0.42, 27.49], [-3.14, 4.85, 28.76], [-3.78, 2.01, 28.76], [-4.64, 0.27, 29.66], [-2.28, 3.12, 29.65], [-1.25, 1.44, 30.22], [-0.38, 4.3, 30.36], [-7.87, 2.62, 7.35], [-8.3, 5.47, 7.35], [-9.09, 3.9, 8.15], [-7.08, 1.06, 8.15], [-6.0, 5.05, 8.83], [-5.55, 2.2, 8.83], [-7.84, 0.87, 9.99], [-8.32, 3.71, 9.99], [-0.04, 2.07, 10.7], [-6.89, 4.92, 10.69], [-6.02, 3.28, 11.5], [-5.53, 0.43, 11.5], [-7.85, 4.87, 12.51], [-8.32, 2.02, 12.51], [0.0, 0.3, 13.32], [-6.93, 3.15, 13.32], [-6.01, 1.43, 14.14], [-5.54, 4.28, 14.14], [-7.85, 2.92, 15.21], [-8.32, 0.07, 15.21], [0.0, 4.05, 16.02], [-6.93, 1.2, 16.02], [-6.01, 5.18, 16.84], [-5.54, 2.33, 16.84], [-7.85, 0.97, 17.91], [-8.32, 3.82, 17.91], [0.0, 2.1, 18.73], [-6.93, 4.95, 18.73], [-6.01, 3.23, 19.54], [-5.54, 0.38, 19.54], [-7.85, 4.72, 20.61], [-8.32, 1.87, 20.61], [0.0, 0.15, 21.43], [-6.93, 3.0, 21.43], [-6.01, 1.28, 22.24], [-5.54, 4.13, 22.24], [-7.85, 2.77, 23.31], [-8.32, 5.61, 23.31], [0.0, 3.9, 24.13], [-6.93, 1.05, 24.13], [-6.01, 5.02, 24.94], [-5.54, 2.18, 24.94], [-7.84, 1.0, 26.01], [-8.32, 3.85, 26.01], [-0.02, 2.17, 26.78], [-6.9, 5.01, 26.78], [-6.02, 3.26, 27.49], [-5.53, 0.38, 27.77], [-7.84, 4.93, 28.61], [-8.32, 2.09, 28.61], [-0.03, 0.34, 29.33], [-6.9, 3.19, 29.34], [-6.53, 1.45, 30.36], [-5.68, 4.29, 30.22], [-2.73, 2.4, 48.68], [-4.12, 5.24, 48.7], [-8.93, 0.98, 47.97], [-7.17, 3.83, 47.96], [-2.97, 0.75, 48.03], [-3.9, 3.6, 48.02], [-8.64, 2.75, 47.87], [-7.45, 5.6, 47.86], [-1.19, 0.08, 47.79], [-5.67, 2.93, 47.78], [-5.94, 1.09, 46.37], [-0.94, 3.92, 46.4], [-3.72, 0.86, 46.29], [-3.15, 3.71, 46.28], [-5.79, 4.93, 45.0], [-1.09, 2.08, 45.01], [-7.45, 2.36, 45.02], [-8.67, 5.21, 45.04], [-4.03, 4.45, 44.88], [-2.84, 1.61, 44.89], [-7.31, 4.1, 44.4], [-8.82, 1.25, 44.42], [-3.99, 2.75, 43.96], [-2.9, 5.61, 43.95], [-7.53, 4.05, 42.53], [-8.62, 1.19, 42.54], [-4.23, 2.65, 42.1], [-2.67, 5.51, 42.09], [-7.48, 2.38, 41.64], [-8.67, 5.23, 41.64], [-4.04, 4.39, 41.53], [-2.85, 1.55, 41.52], [-5.76, 1.82, 41.53], [-1.15, 4.67, 41.52], [-1.52, 2.83, 40.11], [-5.38, 5.68, 40.12], [-8.4, 2.82, 40.11], [-7.74, 0.01, 40.12], [-1.13, 1.0, 38.69], [-5.75, 3.84, 38.72], [-2.86, 4.13, 38.71], [-4.05, 1.27, 38.71], [-8.66, 0.43, 38.59], [-7.47, 3.27, 38.6], [-2.66, 0.17, 38.13], [-4.23, 3.01, 38.15], [-8.61, 4.46, 37.7], [-7.51, 1.62, 37.69], [-2.87, 0.06, 36.27], [-4.02, 2.91, 36.28], [-8.87, 4.33, 35.86], [-7.27, 1.49, 35.85], [-2.86, 4.08, 35.38], [-4.04, 1.24, 35.37], [-8.62, 0.36, 35.27], [-7.52, 3.21, 35.26], [-1.15, 3.48, 35.33], [-5.75, 0.64, 35.32], [-6.1, 4.46, 33.97], [-0.8, 1.61, 33.98], [-3.83, 4.6, 33.9], [-3.08, 1.76, 33.9], [-5.73, 2.5, 32.8], [-1.17, 5.35, 32.8], [-7.52, 5.53, 32.42], [-8.62, 2.68, 32.42], [-3.99, 2.17, 32.35], [-2.91, 5.02, 32.36], [-7.16, 1.6, 32.16], [-8.99, 4.45, 32.16], [-3.9, 0.57, 31.42], [-3.02, 3.42, 31.42]], "largest_force_eV_per_A": 0.038}, "notes_on_the_results": {"warnings": ["The slab of CaGa₄O₇ carries a field, by which its levels are put 0.38 eV lower at the interface than in its middle. The values are less sure for that.", "FeF₂'s d shells can be filled in several ways of nearly equal energy, and no lower one was sought, in the bulk or in a slab. Its gap and the work are less sure for that."]}, "run_times": ["structure search with the learned potential PET-MAD and D3 (180 atoms): 442 s on 16 vCPUs (Intel Xeon).", "r²SCAN+rVV10 potentials and edges of a bulk crystal in our DFT code, 2 runs (6 to 24 atoms): 6 to 10 s each on 16 vCPUs (AMD EPYC).", "HSE06 band edges of a bulk crystal in our DFT code (6 atoms): 11 s on 16 vCPUs (AMD EPYC).", "HSE06 band edges of a bulk crystal in our DFT code (24 atoms): 11 s on 60 vCPUs (AMD EPYC).", "r²SCAN+rVV10 relaxation of a slab in our DFT code, 9 runs (72 to 180 atoms): 64 to 4,253 s each on 16 vCPUs (AMD EPYC, Intel Xeon).", "r²SCAN+rVV10 single point of a slab in our DFT code, 7 runs (72 to 180 atoms): 33 to 780 s each on 16 vCPUs (AMD EPYC, Intel Xeon)."]}